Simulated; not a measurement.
{"material": "Fm-3m SrO(100) on F-43m AlSb(110)", "family": "junctions of semiconductors and insulators", "design": {"substrate": "AlSb", "film": "SrO", "fit": 1}, "method": "One abrupt interface between two stoichiometric slabs in vacuum, at 0 K, with the film strained to the substrate. Indices are on the axes of each space group's standard setting. Each crystal was relaxed beforehand in r²SCAN+rVV10 in VASP. The learned potential PET-MAD ranked its faces and endings, and with D3 chose the arrangement, and but for magnetic metals and some other magnets set the film's thinning and inner displacements and each slab's far face, which DFT holds as they are. r²SCAN+rVV10 in our DFT code (PAW, 480 eV, dipole correction) relaxed up to 6 Å on each side of the interface, and the same atoms of each slab alone, for up to three pairs of endings. The values are those of the pair with the highest work of separation less the cost of its two cuts, which is the potential's less what the bare slabs gain in DFT. Band edges are those of the unstrained bulk crystals in HSE06, plus any spin–orbit shift from r²SCAN in VASP, lined up by the atoms' potentials in each slab's middle, and followed to the interface along any field there.", "check_against_measurements": {"summary": "The valence offsets were compared with published measurements on 103 pairs, whatever face was measured, and the conduction offsets on 40, many of them derived from measured gaps. They were 0.91 and 0.93 eV off (root mean square). Half of the valence offsets were within 0.38 eV, but 19 missed by over 1 eV, and the worst by 3.9 eV. Sorted afterwards, those with a face that is said to be made neutral by a partly filled plane, or with a warning of a field, did no better than predicting no change, and those with a gap of over 6 eV were about 1.2 eV off. The work and the dipole are unchecked. About a fifth of the library was added after this comparison: most of its magnets, ordered alloys and semimetals, every crystal of over 24 atoms, and those with Pr, Nd or a noble gas.", "properties": {"valence offset": {"bar": "missed, with a mean error in a change of 0.92 eV, against a bar of 0.35 and 1.76 for predicting no change", "least_change_taken_as_resolved": "0.95 eV"}, "conduction offset": {"bar": "missed, with a mean error in a change of 0.70 eV, against a bar of 0.35 and 1.42 for predicting no change", "least_change_taken_as_resolved": "0.95 eV"}}}, "known_limit": "Our DFT code often warns that a k-mesh, which is shifted off Γ, lacks the crystal's symmetry. For 107 bulk crystals with that warning, the HSE06 gaps were within 0.1 eV of VASP's. Its effect on the slabs is untested.", "warnings": ["Nothing tests how far the two crystals would react in time, or whether this interface could be grown. Other faces, endings or oxygen contents can give very different values."], "substrate": {"formula": "AlSb", "space_group": "F-43m", "lattice_lengths_A": [6.165, 6.165, 6.165], "face": "(110)", "cells_in_the_ending": 1, "outer_planes_before_relaxing": "AlSb, AlSb at 2.2 Å", "on_the_relaxed_bare_face": "each element's outermost atom lies at a depth of 0.0 Å for Sb and 0.8 Å for Al", "hse06_gap_eV": 1.55, "r2scan_rvv10_gap_without_spin_orbit_coupling_eV": 1.45, "spin_orbit_coupling_included": true, "bare_ionisation_energy_eV": 5.07, "bare_electron_affinity_eV": 3.51}, "film": {"formula": "SrO", "space_group": "Fm-3m", "lattice_lengths_A": [5.149, 5.149, 5.149], "face": "(100)", "cells_in_the_ending": 1, "outer_planes_before_relaxing": "SrO, SrO at 2.6 Å", "on_the_relaxed_bare_face": "each element's outermost atom lies at a depth of 0.0 Å for Sr and 0.1 Å for O", "note": "The lattice lengths are the unstrained crystal's, and the bare levels the strained film's.", "hse06_gap_eV": 4.77, "r2scan_rvv10_gap_without_spin_orbit_coupling_eV": 3.75, "spin_orbit_coupling_included": true, "bare_ionisation_energy_eV": 4.88, "bare_electron_affinity_eV": 0.11}, "fit": "6 cells of SrO(100) on 3 of AlSb(110), with [011] along [1-1-2], in 80.6 Å² and 150 atoms; the film is strained by +3.7% and −2.2% in the plane and −0.3% along its normal", "values": {"valence_offset_eV": -2.94, "conduction_offset_eV": 0.28, "work_of_separation_J_per_m2": 0.76, "shortest_distance_across_A": 1.79, "interface_dipole_eV": -3.12, "alignment": "straddling (type I), with the lower conduction edge in AlSb and the higher valence edge in AlSb"}, "standard_errors": {}, "definitions": {"valence_offset_eV": "The film's valence edge less the substrate's.", "conduction_offset_eV": "The film's conduction edge less the substrate's.", "work_of_separation_J_per_m2": "The energy to part the interface into two relaxed slabs, with the film still strained.", "shortest_distance_across_A": "The shortest distance between an atom of the substrate and one of the film.", "interface_dipole_eV": "How far joining raises the film's levels against the substrate's, from where a common vacuum level puts them."}, "search": ["the learned potential PET-MAD, with D3's dispersion, relaxed 32 placings, and has a work of separation of 0.81 J/m² for this one", "AlSb ends, before relaxing and in one cell of its face, in AlSb, AlSb at 2.2 Å", "SrO ends, before relaxing and in one cell of its face, in SrO, SrO at 2.6 Å"], "other_endings": [], "bonding": "shortest distance across 1.79 Å (O–Al, the film's atom first); contacts within 1.17 times their covalent radii and 0.7 Å of both atoms' shortest: O–Al 2.5 per nm² at 1.79–1.80 Å, Sr–Sb 8.7 per nm² at 3.27–3.79 Å", "structure": {"cell_A": [[4.359, 6.165, 0.0], [-8.719, 6.165, 0.0], [0.0, 0.0, 53.76]], "symbols": "Al Sb Al Sb Al Sb Al Sb Al Sb Al Sb Al Sb Al Sb Al Sb Al Sb Al Sb Al Sb Al Sb Al Sb Al Sb Al Sb Al Sb Al Sb Al Sb Al Sb Al Sb Al Sb Al Sb Al Sb Al Sb Al Sb Al Sb Al Sb Al Sb Al Sb Al Sb Al Sb Al Sb Sr O Sr O Sr O Sr O Sr O Sr O Sr O Sr O Sr O Sr O Sr O Sr O Sr O Sr O Sr O Sr O Sr O Sr O Sr O Sr O Sr O Sr O Sr O Sr O Sr O Sr O Sr O Sr O Sr O Sr O Sr O Sr O Sr O Sr O Sr O Sr O Sr O Sr O Sr O Sr O Sr O Sr O", "substrate_atoms": 66, "positions_from_the_learned_potential_A": [[-4.37, 6.65, 7.58], [-2.18, 7.9, 6.77], [-2.18, 9.22, 9.1], [-4.36, 10.77, 9.24], [-4.36, 6.19, 11.4], [-2.18, 7.74, 11.35], [-2.18, 9.25, 13.56], [-4.36, 10.79, 13.56], [-4.36, 6.17, 15.74], [-2.18, 7.71, 15.74], [-2.18, 9.25, 17.92], [-4.36, 10.79, 17.92], [-4.36, 6.17, 20.1], [-2.18, 7.71, 20.1], [-2.18, 9.25, 22.28], [-4.36, 10.79, 22.28], [-4.39, 6.13, 24.51], [-2.18, 7.63, 24.39], [-2.14, 9.09, 26.59], [-4.34, 10.64, 26.5], [-4.44, 6.02, 29.04], [-2.28, 7.79, 28.85], [-0.01, 0.49, 7.58], [-6.54, 7.9, 6.77], [-6.54, 9.22, 9.1], [0.0, 4.61, 9.24], [-0.0, 0.02, 11.4], [-6.54, 7.74, 11.35], [-6.54, 9.25, 13.56], [0.0, 4.62, 13.56], [0.0, 0.0, 15.74], [-6.54, 7.71, 15.74], [-6.54, 9.25, 17.92], [0.0, 4.62, 17.92], [-8.72, 6.17, 20.1], [-6.54, 7.71, 20.1], [2.18, 3.08, 22.28], [0.0, 4.62, 22.28], [4.34, 6.16, 24.42], [-6.56, 7.69, 24.42], [2.13, 3.05, 26.59], [0.05, 4.72, 26.82], [-0.03, 0.41, 28.01], [-6.56, 7.74, 28.78], [-0.01, 6.65, 7.58], [-2.18, 1.73, 6.77], [-2.18, 3.06, 9.1], [-4.36, 4.61, 9.24], [-0.0, 6.19, 11.4], [-2.18, 1.57, 11.35], [-2.18, 3.08, 13.56], [-4.36, 4.62, 13.56], [0.0, 6.17, 15.74], [-2.18, 1.54, 15.74], [-2.18, 3.08, 17.92], [-4.36, 4.62, 17.92], [0.0, 6.17, 20.1], [-2.18, 1.54, 20.1], [-2.18, 3.08, 22.28], [-4.36, 4.62, 22.28], [0.04, 6.14, 24.52], [-2.17, 1.57, 24.44], [-2.14, 3.23, 26.52], [-4.41, 4.59, 26.73], [0.09, 6.41, 29.07], [-2.12, 1.78, 28.69], [-2.06, 5.84, 46.99], [0.48, 6.35, 46.92], [0.48, 6.36, 44.45], [-2.07, 5.84, 44.45], [-2.06, 5.84, 41.88], [0.48, 6.36, 41.88], [0.48, 6.36, 39.32], [-2.06, 5.84, 39.32], [-2.06, 5.84, 36.75], [0.48, 6.36, 36.75], [0.46, 6.34, 34.25], [-2.08, 5.84, 34.14], [-2.08, 5.8, 31.57], [0.28, 6.05, 30.82], [0.84, 3.79, 46.99], [-5.33, 10.46, 46.92], [-5.33, 10.47, 44.45], [0.84, 3.79, 44.45], [0.84, 3.79, 41.88], [-5.33, 10.47, 41.88], [-5.33, 10.47, 39.32], [0.84, 3.79, 39.32], [0.84, 3.79, 36.75], [-5.33, 10.47, 36.75], [-5.34, 10.48, 34.17], [0.85, 3.84, 34.13], [0.77, 3.57, 31.39], [-5.27, 10.5, 31.73], [-4.97, 7.9, 46.99], [-2.43, 8.41, 46.92], [-2.42, 8.42, 44.45], [-4.97, 7.9, 44.45], [-4.97, 7.9, 41.88], [-2.43, 8.41, 41.88], [-2.43, 8.41, 39.32], [-4.97, 7.9, 39.32], [-4.97, 7.9, 36.75], [-2.43, 8.41, 36.75], [-2.39, 8.45, 34.21], [-4.96, 7.84, 34.14], [-4.84, 8.11, 31.6], [-2.36, 8.49, 31.88], [0.12, 8.93, 46.99], [-1.7, 3.27, 46.92], [-1.7, 3.28, 44.45], [0.11, 8.93, 44.45], [0.12, 8.93, 41.88], [-1.7, 3.28, 41.88], [-1.7, 3.28, 39.32], [0.12, 8.93, 39.32], [0.12, 8.93, 36.75], [-1.7, 3.28, 36.75], [-1.7, 3.25, 34.17], [0.13, 8.93, 34.12], [0.11, 9.0, 31.33], [-1.78, 3.34, 31.81], [3.02, 6.87, 46.99], [-7.51, 7.38, 46.92], [-7.51, 7.39, 44.45], [3.02, 6.87, 44.45], [3.02, 6.87, 41.88], [-7.51, 7.39, 41.88], [-7.51, 7.39, 39.32], [3.02, 6.87, 39.32], [3.02, 6.87, 36.75], [-7.51, 7.39, 36.75], [-7.49, 7.39, 34.2], [2.92, 6.83, 34.17], [3.07, 6.83, 31.63], [-7.64, 7.28, 31.85], [-2.79, 10.98, 46.99], [-4.61, 5.32, 46.92], [-4.6, 5.33, 44.45], [-2.79, 10.98, 44.45], [-2.79, 10.98, 41.88], [-4.61, 5.33, 41.88], [-4.61, 5.33, 39.32], [-2.79, 10.98, 39.32], [-2.79, 10.98, 36.75], [-4.61, 5.33, 36.75], [-4.6, 5.33, 34.28], [-2.71, 11.02, 34.17], [-2.84, 11.01, 31.45], [-4.51, 5.37, 30.72]], "relaxed_positions_A": [[-4.37, 6.65, 7.58], [-2.18, 7.9, 6.77], [-2.18, 9.22, 9.1], [-4.36, 10.77, 9.24], [-4.36, 6.19, 11.4], [-2.18, 7.74, 11.35], [-2.18, 9.25, 13.56], [-4.36, 10.79, 13.56], [-4.36, 6.17, 15.74], [-2.18, 7.71, 15.74], [-2.18, 9.25, 17.92], [-4.36, 10.79, 17.92], [-4.36, 6.17, 20.1], [-2.18, 7.71, 20.1], [-2.18, 9.25, 22.28], [-4.36, 10.79, 22.28], [-4.37, 6.12, 24.51], [-2.17, 7.64, 24.39], [-2.13, 9.09, 26.59], [-4.32, 10.65, 26.53], [-4.42, 6.04, 29.04], [-2.26, 7.78, 28.84], [-0.01, 0.49, 7.58], [-6.54, 7.9, 6.77], [-6.54, 9.22, 9.1], [0.0, 4.61, 9.24], [-0.0, 0.02, 11.4], [-6.54, 7.74, 11.35], [-6.54, 9.25, 13.56], [0.0, 4.62, 13.56], [0.0, 0.0, 15.74], [-6.54, 7.71, 15.74], [-6.54, 9.25, 17.92], [0.0, 4.62, 17.92], [-8.72, 6.17, 20.1], [-6.54, 7.71, 20.1], [2.18, 3.08, 22.28], [0.0, 4.62, 22.28], [4.36, 6.17, 24.42], [-6.54, 7.69, 24.42], [2.14, 3.06, 26.57], [0.05, 4.72, 26.82], [-0.0, 0.4, 28.09], [-6.52, 7.76, 28.78], [-0.01, 6.65, 7.58], [-2.18, 1.73, 6.77], [-2.18, 3.06, 9.1], [-4.36, 4.61, 9.24], [-0.0, 6.19, 11.4], [-2.18, 1.57, 11.35], [-2.18, 3.08, 13.56], [-4.36, 4.62, 13.56], [0.0, 6.17, 15.74], [-2.18, 1.54, 15.74], [-2.18, 3.08, 17.92], [-4.36, 4.62, 17.92], [0.0, 6.17, 20.1], [-2.18, 1.54, 20.1], [-2.18, 3.08, 22.28], [-4.36, 4.62, 22.28], [0.03, 6.14, 24.52], [-2.17, 1.56, 24.43], [-2.13, 3.21, 26.51], [-4.39, 4.6, 26.74], [0.09, 6.4, 29.07], [-2.12, 1.77, 28.7], [-2.08, 5.85, 47.01], [0.47, 6.36, 46.94], [0.47, 6.37, 44.47], [-2.08, 5.85, 44.48], [-2.07, 5.85, 41.91], [0.47, 6.37, 41.91], [0.47, 6.37, 39.34], [-2.07, 5.85, 39.34], [-2.07, 5.85, 36.77], [0.47, 6.37, 36.77], [0.44, 6.35, 34.27], [-2.08, 5.86, 34.17], [-2.08, 5.81, 31.6], [0.27, 6.03, 30.81], [0.83, 3.8, 47.01], [-5.34, 10.47, 46.94], [-5.34, 10.48, 44.47], [0.83, 3.8, 44.48], [0.83, 3.8, 41.91], [-5.34, 10.48, 41.91], [-5.34, 10.48, 39.34], [0.83, 3.8, 39.34], [0.83, 3.8, 36.77], [-5.34, 10.48, 36.77], [-5.35, 10.48, 34.2], [0.84, 3.85, 34.17], [0.74, 3.54, 31.38], [-5.29, 10.51, 31.77], [-4.98, 7.91, 47.01], [-2.44, 8.41, 46.94], [-2.44, 8.42, 44.47], [-4.98, 7.91, 44.48], [-4.98, 7.91, 41.91], [-2.44, 8.42, 41.91], [-2.44, 8.42, 39.34], [-4.98, 7.91, 39.34], [-4.98, 7.91, 36.77], [-2.44, 8.42, 36.77], [-2.39, 8.47, 34.23], [-4.97, 7.85, 34.15], [-4.82, 8.14, 31.61], [-2.36, 8.56, 31.92], [0.1, 8.94, 47.01], [-1.71, 3.28, 46.94], [-1.71, 3.29, 44.47], [0.1, 8.93, 44.48], [0.1, 8.94, 41.91], [-1.71, 3.28, 41.91], [-1.71, 3.28, 39.34], [0.1, 8.94, 39.34], [0.1, 8.94, 36.77], [-1.71, 3.28, 36.77], [-1.71, 3.26, 34.19], [0.12, 8.94, 34.18], [0.09, 9.02, 31.32], [-1.82, 3.36, 31.84], [3.01, 6.88, 47.01], [-7.52, 7.39, 46.94], [-7.52, 7.4, 44.47], [3.01, 6.88, 44.48], [3.01, 6.88, 41.91], [-7.52, 7.39, 41.91], [-7.52, 7.39, 39.34], [3.01, 6.88, 39.34], [3.01, 6.88, 36.77], [-7.52, 7.39, 36.77], [-7.51, 7.4, 34.21], [2.9, 6.83, 34.2], [3.01, 6.82, 31.67], [-7.7, 7.28, 31.88], [-2.8, 10.99, 47.01], [-4.62, 5.33, 46.94], [-4.62, 5.34, 44.47], [-2.8, 10.99, 44.48], [-2.8, 10.99, 41.91], [-4.62, 5.34, 41.91], [-4.62, 5.34, 39.34], [-2.8, 10.99, 39.34], [-2.8, 10.99, 36.77], [-4.62, 5.34, 36.77], [-4.61, 5.33, 34.29], [-2.72, 11.04, 34.21], [-2.86, 11.03, 31.48], [-4.5, 5.39, 30.71]], "largest_force_eV_per_A": 0.062}, "run_times": ["structure search with the learned potential PET-MAD and D3 (150 atoms): 172 s on 16 vCPUs (AMD EPYC).", "r²SCAN+rVV10 potentials and edges of a bulk crystal in our DFT code, 2 runs (2 atoms): 6 to 8 s each on 16 vCPUs (AMD EPYC, Intel Xeon).", "HSE06 band edges of a bulk crystal in our DFT code, 2 runs (2 atoms): 6 to 15 s each on 16 vCPUs (AMD EPYC, Intel Xeon).", "r²SCAN+rVV10 relaxation of a slab in our DFT code, 3 runs (66 to 150 atoms): 50 to 452 s each on 16 vCPUs (Intel Xeon).", "r²SCAN+rVV10 single point of a slab in our DFT code, 3 runs (66 to 150 atoms): 31 to 285 s each on 16 vCPUs (Intel Xeon)."]}